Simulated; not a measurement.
{"reaction": "Ru(CH3)Cp(CO) + GeH4 → RuH(GeH3)(CH3)Cp(CO)", "what": "Oxidative addition in the gas: the metal inserts into the Ge–H bond of GeH4.", "abbreviations": {"Cp": "cyclopentadienyl, C5H5"}, "about": "One reaction of two uncharged molecules in the gas. The first is a precursor for atomic layer or chemical vapour deposition, a fragment of one or the product of its earlier exchanges, and the other a co-reactant, etchant, by-product or radical that it may meet. Such reactions run where doses overlap, and are only analogues of those on a surface. The reaction was listed by rule, so the same pair may react faster in another way, and its molecules may never have been made. Each is taken as a monomer, though some, such as BH3 and many of Al's, dimerise. Formulas show which atoms are joined, and no multiple bonds.", "method": {"program": "PySCF 2.15.1, in Gaussian basis sets with density fitting. Elements beyond Kr have scalar-relativistic core potentials, and lighter ones no relativity.", "search": "The learned potential OrbMol-v2 searched each molecule's shapes, conformers and spins. It sought the path from random guesses with the bonds half made, and by drawing the free molecules together, and followed each saddle down on both sides. Isomers of one complex are taken to interconvert freely.", "structures": "The lowest few forms of each molecule and the lowest path's saddles were relaxed in ωB97X-D3(BJ), in def2-TZVP with def2-SVP on C and H. So were that path's intermediates, and the reactants' complex and the deepest one where the potential binds them by over 34 kJ/mol, in one whole spin. That functional also gave the harmonic vibrations (by finite differences), the dipoles, the Mayer bond orders and the Hirshfeld charges, whose free atoms are spherical, spin-restricted Hartree–Fock ones.", "energies": "Single points on those structures in def2-TZVPD, with no counterpoise correction. ωB97M-V is the main method, and each molecule has the spin that is lowest in it. Open shells are unrestricted, and so is a singlet saddle, pair's complex or molecule with a partly filled d shell, where ωB97X-D3(BJ) finds that lower. Those states were tested for stability only in that functional, from which the others start. The d⁰ molecules of Cr, Ru and Os were tested too, unless a doubt says otherwise, but are taken as open shells only where all four functionals prefer that by 8 kJ/mol or more, since exact exchange favours it. Other singlet molecules are restricted and untested. r²SCAN has no exact exchange, and usually puts barriers too low. Spin–orbit coupling is left out, but for the levels of free O, OH and halogen atoms, which are from separate first-order PBE0 runs in our DFT code.", "thermal_terms": "Ideal gases at 1 bar, of rigid rotors with unscaled harmonic vibrations, each in one conformer. The entropy of modes under about 100 cm⁻¹ is damped by Grimme's formula. All the methods share these terms.", "rates": "Transition-state theory from the free reactants over each saddle, with Eckart's tunnelling. That is in series with their meeting, as hard spheres 5 Å across, and with the products' parting, by detailed balance with such a meeting (or for a single product, with its falling apart at kT/h). They're forward rates, in the limit of high pressure, with any complex in a steady state. An error of 10 kJ/mol changes one eightfold at 300 °C. The shared entropies' error can be tenfold too, and isn't in the spread."}, "known_errors": ["Against measurements on small molecules, ωB97M-V missed three of our five marks. Its reaction enthalpies are off by 7 kJ/mol on average (8%) in 27 cases with no transition metal, which passed, and by 20 (24%) in 14 with one, which missed. Its 16 rates of abstraction are off threefold on average, which passed. Its 12 other rates are off twentyfold, and their changes between like cases by 106%, which missed. The worst are its only two of transition metals: Ti(NMe2)4 with NH3 is ten million times too slow, for no known reason, and Fe(CO)4 with H2, which changes spin, 20,000 times too fast. Its 20 activation energies are off by 7 kJ/mol (42%), which missed. In that order CCSD(T), which lacks that Ti case, is off by 6%, 16%, elevenfold, eightfold and 21%. Four more cases have no calculated rate. Nearly all the rates are of silanes and germanes, and none is of Mo, W, Ru, Rh or Ir, nor of an exchange between centres, a silylation, an addition to an oxo or a transfer of O.", "In 47 random cases with a rate, most of them small, a separate search from other random starts gave one over ten times higher in 1 (2%), by 300,000 times, and over ten times lower in 2.", "DFT refines only the potential's lowest saddle for a stage, unless that fails. "], "molecules": {"Ru(CH3)Cp(CO)": {"spin": "singlet", "charges_e": ["Ru +0.32"], "dipole_D": 2.62, "symmetry_number": 1}, "GeH4": {"spin": "singlet", "reacting_bonds": ["Ge–H 1.53 Å, order 0.96"], "charges_e": ["Ge +0.24"], "dipole_D": 0.0, "symmetry_number": 12}, "RuH(GeH3)(CH3)Cp(CO)": {"spin": "singlet", "reacting_bonds": ["Ru–Ge 2.44 Å, order 0.79", "Ru–H 1.59 Å, order 0.71"], "charges_e": ["Ru +0.30"], "dipole_D": 3.35, "symmetry_number": 1}}, "the_parted_bond_in_the_product": "Ge–H 2.08 Å, order 0.18", "reaction_enthalpy_at_298_K_kJ_mol": {"ωB97M-V": -142.1, "PW6B95-D3(BJ)": -136.9, "PBE0-D3(BJ)": -152.1, "r²SCAN-D4": -152.6, "range": "15.7 kJ/mol, 11% of their mean size", "signs": "agree"}, "of_which_zero_point_kJ_mol": 15.4, "reaction_entropy_at_298_K_J_mol_K": -163.4, "ωB97M-V_reaction_free_energy_at_1_bar_kJ_mol": {"100 °C": -81.0, "200 °C": -64.5, "300 °C": -48.2, "400 °C": -32.1}, "paths": [{"whole_spin": "singlet", "tries": 72, "path": "The lowest found. A lower one may exist.", "stages": [{"no_barrier": "On the potential the free reactants can fall together into the product with no barrier. ωB97X-D3(BJ) single points at 21 places on that approach, from +6 to -176 kJ/mol over those molecules in their lowest spins, show none over 4 kJ/mol, though one between two of them wouldn't show, and that functional and basis tend to bind more than ωB97M-V does."}]}], "rates": {"no_saddle": "The methods enter only by the reaction's free energy, so their agreement says nothing of the rate's error.", "°C": [100, 200, 300, 400], "log10_rate_constant_cm3_per_molecule_and_s": {"hard spheres": [-9.5, -9.5, -9.4, -9.4]}, "ωB97M-V_log10_chance_per_collision": [0.0, 0.0, 0.0, 0.0], "ωB97M-V_limited_at_300_°C_by": "the reactants' meeting, so this is only a ceiling, and the need to line up can make the real rate far lower"}, "doubts": ["A single product has to lose its energy in collisions, so at a reactor's low pressure the rate can be far lower, or the product may fall apart in another way."], "run_times": ["search over shapes, conformers and spins, with the learned potential OrbMol-v2, 3 runs (5 to 22 atoms): 10 to 112 s each on 4 vCPUs (AMD EPYC, Intel Xeon).", "ωB97X-D3(BJ) relaxations and vibrations, and single points in four functionals, in PySCF, 2 runs (17 to 22 atoms): 2,009 to 3,813 s each on 8 vCPUs (AMD EPYC).", "ωB97X-D3(BJ) relaxations and vibrations, and single points in four functionals, in PySCF (5 atoms): 24 s on 4 vCPUs (AMD EPYC).", "search for a reaction's path, with the learned potential OrbMol-v2 (22 atoms): 1,012 s on 16 vCPUs (AMD EPYC).", "ωB97X-D3(BJ) single points along a path, in PySCF (22 atoms): 1,516 s on 8 vCPUs (AMD EPYC)."]}